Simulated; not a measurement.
{"formula": "Hf2(AsO4)2(SO4)", "space_group": "Cc", "property": "surface energy and band edges", "of": {"face": "(2 0 1)", "terminations": ["O (out of AsO), with half a plane of O at 0.45 Å, O at 0.71 Å, OS at 0.96 Å, O at 1.42 Å, O at 1.58 Å, Hf at 1.87 Å, AsO at 1.99 Å and HfO at 2.22 Å beneath it as cut", "O, with O at 0.43 Å, O at 0.83 Å, AsO at 0.95 Å, half a plane of O at 1.61 Å, HfO at 1.88 Å, O at 2.00 Å, As (out of AsO) at 2.11 Å and Hf at 2.23 Å beneath it as cut"]}, "method": {"name": "r²SCAN on a slab", "program": "dft"}, "notes": ["The cut isn't flat, but goes round some atoms.", "The cut breaks 7.2 Hf–O (2.00 to 2.23 Å) bonds per nm², for the two new faces together.", "The slab's two sides differ, so its energy and stress are their means, and any pair of numbers is in the order of the terminations.", "The slab is bare and stoichiometric. A learned potential (PET-OMat) chose its cut.", "The values leave out spin–orbit coupling.", "The remaining notes are on the crystal's structure and ground state.", "The gap in r²SCAN is typically 20 to 30% too narrow, by our tests."], "caution": "Some of these results are doubtful; see the notes after them.", "values": {"mean_surface_energy_J_per_m2": null, "ionisation_energy_eV": null, "electron_affinity_eV": null}, "structure": {"cell": {"a": 15.705, "b": 9.029, "c": 9.437, "beta": 124.31}, "sites": [["Hf", "4a", 0, 0.2501, 0], ["Hf", "4a", 0.2172, 0.2498, 0.6451], ["As", "4a", 0.1126, 0.037, 0.8248], ["As", "4a", 0.4696, 0.1077, 0.8232], ["S", "4a", 0.248, 0.3883, 0.3173], ["O", "4a", 0.039, 0.0668, 0.1501], ["O", "4a", 0.0359, 0.1429, 0.8518], ["O", "4a", 0.0721, 0.3274, 0.5059], ["O", "4a", 0.1608, 0.3192, 0.1597], ["O", "4a", 0.1929, 0.1435, 0.8051], ["O", "4a", 0.1862, 0.072, 0.4962], ["O", "4a", 0.2365, 0.3737, 0.4604], ["O", "4a", 0.2557, 0.4541, 0.7874], ["O", "4a", 0.3435, 0.3135, 0.3593], ["O", "4a", 0.369, 0.2072, 0.7838], ["O", "4a", 0.4558, 0.0724, 0.3436], ["O", "4a", 0.4836, 0.1273, 0.6616]], "relaxed_in": "r²SCAN", "starting_structure": "a guess, made by putting other elements into another crystal's structure, and relaxing or resizing it with learned potentials", "slab": {"atoms": 170, "thickness_A": 20.0, "surface_cell": {"a": 9.03, "b": 15.96, "gamma": 73.6}}}, "ground_state": {"method": "r²SCAN", "program": "dft", "energy_above_hull_meV_per_atom": 0, "magnetic_order": "none"}, "notes_on_the_results": {"notes": ["As cut, the slab has an electric field inside, from a polar cut or from charge that passes between its sides, and it wasn't relaxed. Another termination of this face needn't have one. Such a field tilts a slab's levels, and makes its energy depend on its thickness. So its figures are unreliable, and none is given as a value."], "on_the_method": {"known_error": "None applies, since it gives no value."}}, "run_times": {"this_property": ["The learned potential PET-OMat, first guess at the structure, which DFT may not use (34 atoms): 16 s on 4 vCPUs (Intel Xeon).", "The learned potential PET-OMat, screening and relaxations of candidate slabs, 7 runs: from 2.4 min (at most 128 atoms, 1 face) to 17 min (at most 128 atoms, 13 faces) on 16 vCPUs, summing to 46 min.", "r²SCAN single point, 22 runs: from 20 s (34 atoms, 36 k-points) to 21 min (170 atoms, 24 k-points, cell with vacuum) on 16 vCPUs, summing to 90 min.", "r²SCAN relaxation in a fixed cell, 4 runs (4 k-points, cell with vacuum): from 3.0 min (102 atoms, 11 steps) to 13 min (170 atoms, 15 steps) on 16 vCPUs (Intel Xeon), summing to 25 min.", "r²SCAN single point with band energies, 2 runs (170 atoms, 6 k-points, bands at 14 k-points, cell with vacuum): 9.7 to 11 min each on 16 vCPUs (Intel Xeon).", "r²SCAN single point with band energies, 2 runs (34 atoms, bands at 1 k-point): 36 s (2×2×2 k-mesh) and 56 s (16 k-points) on 4 vCPUs (Intel Xeon).", "HSE06 single point with band energies (34 atoms, 2×2×2 k-mesh, bands at 2 k-points): 39 s on 16 vCPUs (AMD EPYC).", "HSE06 single point (102 atoms, 2 k-points, cell with vacuum): 3.6 min on 16 vCPUs (Intel Xeon).", "Together these used 50 vCPU-hours.", "These runs were for 7 cuts of its faces together."]}}